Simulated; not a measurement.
{"property": "how strain changes a point defect's energies", "host": "silicon", "formula": "Si", "defect": "As on a site of Si paired with an interstitial C", "symbol": "As_Si–C_i", "method": "Plane-wave PAW DFT, in a supercell of 256 sites with one k-point away from Γ, Gaussian smearing of 0.01 eV and no symmetry, at 0 K and without vibrations, dispersion or spin–orbit coupling. Each charge starts from its own lowest site, structure and spin, which a search of many sites, rebonded shapes and random moves had found in r²SCAN and HSE06, without strain and with an older build. HSE06 relaxed the atoms to 0.005 eV/Å without strain, and to 0.01 at each strain of the series. DD-r²SCAN and r²SCAN each moved the atoms again, without strain. Each method has its own lattice and elastic constants, and its cutoff's middle is 390 eV in HSE06, 450 eV in DD-r²SCAN and 450 eV in r²SCAN. DD-r²SCAN is a dielectric-dependent global hybrid on r²SCAN, whose 8.5% of exact exchange is the inverse of r²SCAN's optical permittivity. G₀W₀ gives only the slope of the host's gap, on r²SCAN's orbitals and lattice and among 6×6×6 k-points, and warned that its gap or screening isn't converged. Each relaxed cell was searched for lower electronic states, with an open shell's net spin held. A strained one starts from the unstrained structure and magnetic order, so another form may come lower under strain. Dipoles come from the stress less the perfect supercell's, averaged over the defect's own symmetry. Charged formation energies have Kumagai and Oba's correction, with r²SCAN's static permittivity and its slope in the strain. Their dipoles take the band edge's own slope, in place of the program's estimated offset.", "known_error": "Against measurements, and as a share of their mean size, HSE06 missed the volumes of 12 dopants in Si, Ge, GaAs and diamond by 20% on average, the pressure shifts of 16 levels in Si, Ge, GaAs and InP by 19%, and the traceless dipoles of 6 defects in Si and diamond by 26%, with every clear sign right. Most of those levels' shifts are largely the band's own. No other host was checked, and so no oxide or nitride.", "definitions": "Strain and stress are positive in tension. The conventional cell's a lies along x and its b in the plane of x and y, and tensors are listed as xx, yy, zz, yz, xz and xy. The elastic dipole is minus the formation energy's slope in the strain, with the atoms' chemical potentials fixed. The relaxation volume is that energy's slope in the pressure, where 1 Å³ is 6.24 meV/GPa. It's the crystal's change of volume at a fixed number of sites. An atom's listed neighbours are only its nearest, and may leave out bonds that are over about a tenth longer. A charged defect's values depend on where its electrons go, and have the Fermi level tied to the valence band's top unless they name the conduction band. Where a strain splits either edge, dipoles and slopes take its mean, while the series takes the highest valence state and the lowest conduction one. Under biaxial strain the crystal is a film on the named plane with a free face, and under uniaxial stress a bar along the named direction with free sides, both by linear elasticity. Slopes are for the printed orientation under each equivalent plane or direction. The series takes at each sign the one that lowers the energy most, as if the defect could turn. Each charge is oriented and turned by itself, so the difference of two charges' printed slopes needn't be a level's.", "notes": [], "host_crystal": {"space_group": "Fd-3m", "a_b_c_Å": {"HSE06": [5.439, 5.439, 5.439], "DD-r²SCAN": [5.438, 5.438, 5.438], "r²SCAN": [5.444, 5.444, 5.444]}, "volume_per_atom_Å3": {"HSE06": 20.11, "DD-r²SCAN": 20.1, "r²SCAN": 20.17}, "bulk_modulus_GPa": {"HSE06": 98, "DD-r²SCAN": 99, "r²SCAN": 97}, "elastic_constants_in_HSE06_GPa": {"C11": 169, "C12": 63, "C44": 81}, "band_gap_eV": {"HSE06": 1.14, "DD-r²SCAN": 1.13, "r²SCAN": 0.77}, "gap_under_pressure_meV_per_GPa": {"HSE06": -17.8, "DD-r²SCAN": -17.0, "r²SCAN": -17.7, "G₀W₀": -15.4}, "dipole_to_add_per_unit_charge_for_the_conduction_band_in_HSE06_eV": [-1.7, -1.7, -1.7, 0.0, 0.0, 0.0]}, "states": [{"charge": 1, "net_spin_μB": 0, "structure_in_HSE06": {"point_group_within_0.04_Å": "1", "in_words": "One As has 4 Si at 2.39 to 2.42 Å, and lies on a site of Si, which in the perfect crystal has 4 neighbours at a mean 2.35 Å. One C lies between the sites, with 3 Si at 1.74 to 1.82 Å. One Si has 1 C at 1.74 Å and 2 Si at 2.29 Å, and lies 0.67 Å from a site of Si, which in the perfect crystal has 4 neighbours at a mean 2.35 Å. The host's other largest moves are Si by 0.31 Å and Si by 0.31 Å.", "nearest_atoms_Å": ["As 0.01 -1.85 -1.75", "Si -0.02 0.95 1.74", "C 0.01 0.90 0.01", "Si 1.27 -0.26 -0.49", "Si -1.19 2.17 -0.52", "Si -1.46 -0.54 2.71", "Si 1.45 2.43 2.69", "Si 1.41 -3.23 -3.11", "Si -1.40 -0.42 -3.09", "Si -1.37 -3.17 -0.26"]}, "Bader_charges_and_volumes_in_HSE06": "As -1.31 e and 28.0 Å³; C -2.75 e and 20.5 Å³; Si +0.45 e and 18.2 Å³", "elastic_dipole_eV": {"HSE06": [-0.1, 1.9, 16.4, 0.9, -1.1, 4.7], "DD-r²SCAN": [-0.1, 1.9, 16.8, 0.9, -1.1, 4.8], "r²SCAN": [0.0, 2.0, 16.6, 0.9, -1.1, 4.7]}, "relaxation_volume_Å3": {"HSE06": 9.9, "DD-r²SCAN": 10.0, "r²SCAN": 10.2}, "relaxation_volume_with_the_Fermi_level_at_the_conduction_band_Å3": {"HSE06": 7.1, "DD-r²SCAN": 7.3, "r²SCAN": 7.4}, "slopes_of_the_formation_energy": {"meV_per_%_of_biaxial_strain": {"(0 0 1)": {"HSE06": 104, "DD-r²SCAN": 105, "r²SCAN": 102}, "(0 1 0)": {"HSE06": -149, "DD-r²SCAN": -153, "r²SCAN": -151}, "(1 0 0)": {"HSE06": -184, "DD-r²SCAN": -187, "r²SCAN": -186}}, "meV_per_%_of_strain_under_uniaxial_stress": {"[1 1 0]": {"HSE06": -2, "DD-r²SCAN": -1, "r²SCAN": -2}, "[1 -1 0]": {"HSE06": 99, "DD-r²SCAN": 100, "r²SCAN": 98}, "[1 0 -1]": {"HSE06": -81, "DD-r²SCAN": -83, "r²SCAN": -82}, "[0 1 1]": {"HSE06": -95, "DD-r²SCAN": -97, "r²SCAN": -96}, "[1 0 1]": {"HSE06": -58, "DD-r²SCAN": -60, "r²SCAN": -59}, "[0 1 -1]": {"HSE06": -77, "DD-r²SCAN": -78, "r²SCAN": -78}}}}, {"charge": 0, "net_spin_μB": 1, "structure_in_HSE06": {"point_group_within_0.04_Å": "m", "in_words": "One As has 1 C at 1.90 Å and 2 Si at 2.34 Å, and lies 1.05 Å from a site of Si, which in the perfect crystal has 4 neighbours at a mean 2.35 Å. One C has 2 Si at 1.85 to 1.86 Å and 1 As at 1.90 Å, and lies 0.98 Å from a site of Si, which in the perfect crystal has 4 neighbours at a mean 2.35 Å. The host's other largest moves are Si by 0.35 Å, Si by 0.33 Å and Si by 0.33 Å. The largest moments, in μB, are 0.49 on C.", "nearest_atoms_Å": ["As -0.20 0.20 0.91", "C 0.20 -0.20 -0.91", "Si 1.45 -1.45 -1.44", "Si -1.02 1.02 -1.61", "Si -1.19 -1.76 1.71", "Si 1.76 1.19 1.71"]}, "elastic_dipole_eV": {"HSE06": [0.2, 0.2, 15.1, -1.7, 1.7, 3.9], "DD-r²SCAN": [0.4, 0.4, 15.6, -1.6, 1.6, 3.8], "r²SCAN": [0.3, 0.3, 15.4, -1.6, 1.6, 3.7]}, "relaxation_volume_Å3": {"HSE06": 8.5, "DD-r²SCAN": 8.8, "r²SCAN": 8.8}, "slopes_of_the_formation_energy": {"meV_per_%_of_biaxial_strain": {"(0 0 1)": {"HSE06": 108, "DD-r²SCAN": 108, "r²SCAN": 106}, "(0 1 0), (1 0 0)": {"HSE06": -152, "DD-r²SCAN": -157, "r²SCAN": -154}}, "meV_per_%_of_strain_under_uniaxial_stress": {"[1 1 0]": {"HSE06": 9, "DD-r²SCAN": 10, "r²SCAN": 10}, "[1 -1 0]": {"HSE06": 92, "DD-r²SCAN": 91, "r²SCAN": 89}, "[1 0 -1], [0 1 1]": {"HSE06": -53, "DD-r²SCAN": -56, "r²SCAN": -55}, "[1 0 1], [0 1 -1]": {"HSE06": -89, "DD-r²SCAN": -91, "r²SCAN": -90}}}}, {"charge": -1, "net_spin_μB": 0, "structure_in_HSE06": {"point_group_within_0.04_Å": "m", "in_words": "One As has 1 C at 1.87 Å and 2 Si at 2.33 Å, and lies 1.00 Å from a site of Si, which in the perfect crystal has 4 neighbours at a mean 2.35 Å. One C has 2 Si at 1.81 Å and 1 As at 1.87 Å, and lies 1.00 Å from a site of Si, which in the perfect crystal has 4 neighbours at a mean 2.35 Å. The host's other largest moves are Si by 0.37 Å, Si by 0.33 Å and Si by 0.33 Å.", "nearest_atoms_Å": ["As -0.18 0.18 0.90", "C 0.18 -0.18 -0.90", "Si 1.41 -1.41 -1.41", "Si -1.00 1.00 -1.58", "Si -1.20 -1.73 1.75", "Si 1.73 1.20 1.75"]}, "elastic_dipole_eV": {"HSE06": [-1.8, -1.8, 15.7, -1.8, 1.8, 3.5], "DD-r²SCAN": [-1.7, -1.7, 16.2, -1.7, 1.7, 3.5], "r²SCAN": [-1.8, -1.8, 15.9, -1.6, 1.6, 3.5]}, "relaxation_volume_Å3": {"HSE06": 6.6, "DD-r²SCAN": 6.9, "r²SCAN": 6.8}, "relaxation_volume_with_the_Fermi_level_at_the_conduction_band_Å3": {"HSE06": 9.4, "DD-r²SCAN": 9.6, "r²SCAN": 9.7}, "slopes_of_the_formation_energy": {"meV_per_%_of_biaxial_strain": {"(0 0 1)": {"HSE06": 153, "DD-r²SCAN": 153, "r²SCAN": 152}, "(0 1 0), (1 0 0)": {"HSE06": -152, "DD-r²SCAN": -158, "r²SCAN": -154}}, "meV_per_%_of_strain_under_uniaxial_stress": {"[1 1 0]": {"HSE06": 34, "DD-r²SCAN": 34, "r²SCAN": 34}, "[1 -1 0]": {"HSE06": 109, "DD-r²SCAN": 109, "r²SCAN": 108}, "[1 0 -1], [0 1 1]": {"HSE06": -52, "DD-r²SCAN": -56, "r²SCAN": -55}, "[1 0 1], [0 1 -1]": {"HSE06": -90, "DD-r²SCAN": -92, "r²SCAN": -90}}}}], "levels": [{"transition": "(+1/0)", "above_the_valence_band_eV": {"HSE06": 0.68, "DD-r²SCAN": 0.64, "r²SCAN": 0.46}, "growth_of_its_distance_from_the_valence_band_meV_per_GPa": {"HSE06": -9, "DD-r²SCAN": -7, "r²SCAN": -9}, "growth_of_its_distance_from_the_conduction_band_meV_per_GPa": {"HSE06": -9, "DD-r²SCAN": -10, "r²SCAN": -9}}, {"transition": "(0/-1)", "above_the_valence_band_eV": {"HSE06": 0.79, "DD-r²SCAN": 0.78, "r²SCAN": 0.55}, "growth_of_its_distance_from_the_valence_band_meV_per_GPa": {"HSE06": -12, "DD-r²SCAN": -12, "r²SCAN": -12}, "growth_of_its_distance_from_the_conduction_band_meV_per_GPa": {"HSE06": -6, "DD-r²SCAN": -5, "r²SCAN": -5}}], "agreement_of_the_methods": "Each of the defect's volumes and slopes has 3 methods. Of the 29 that aren't close to zero, they agree on every sign, and their range is a median 3% of the largest size. They agree on the order of the charges' volumes.", "series_in_HSE06": {"hydrostatic_pressure": {"volume_change_%": [-1.5, 0.0, 1.5], "pressure_GPa": [1.52, 0.0, -1.42], "band_gap_eV": [1.109, 1.136, 1.162], "charge_+1": {"change_in_formation_energy_meV": [92, 0, -90], "the_same_at_the_conduction_band_meV": [65, 0, -64], "mean_distance_from_As_to_its_4_nearest_Si_Å": [2.39, 2.402, 2.415], "mean_distance_from_C_to_its_3_nearest_Si_Å": [1.776, 1.781, 1.785]}, "charge_0": {"change_in_formation_energy_meV": [78, 0, -78], "mean_distance_from_As_to_its_1_nearest_C_Å": [1.897, 1.901, 1.905], "mean_distance_from_C_to_its_2_nearest_Si_Å": [1.85, 1.857, 1.863]}, "charge_-1": {"change_in_formation_energy_meV": [60, 0, -61], "mean_distance_from_As_to_its_1_nearest_C_Å": [1.867, 1.87, 1.873], "mean_distance_from_C_to_its_2_nearest_Si_Å": [1.804, 1.809, 1.813]}, "(+1/0)_above_the_valence_band_eV": [0.666, 0.679, 0.692], "(0/-1)_above_the_valence_band_eV": [0.773, 0.792, 0.809]}, "biaxial_strain_on_(0 0 1)_unless_another_is_named": {"strain_%": [-2.0, -1.0, 0.0, 1.0, 2.0], "stress_GPa": [-3.92, -1.9, 0.0, 1.8, 3.49], "volume_change_per_unit_strain": 1.26, "band_gap_eV": [0.89, 1.015, 1.136, 0.965, 0.799], "rise_of_the_valence_top_beyond_its_mean_slope_meV": [97, 46, 0, 86, 169], "what_spin–orbit_coupling_would_add_to_that_rise_meV": [0, 0, 0, -14, -16], "charge_+1": {"plane": ["(0 0 1)", "(0 0 1)", null, "(1 0 0)", "(1 0 0)"], "change_in_formation_energy_meV": [-128, -62, 0, -111, -242], "the_same_at_the_conduction_band_meV": [-374, -184, 0, -282, -579], "mean_distance_from_As_to_its_4_nearest_Si_Å": [2.382, 2.392, 2.402, 2.412, 2.422], "mean_distance_from_C_to_its_3_nearest_Si_Å": [1.772, 1.777, 1.781, 1.786, 1.791]}, "charge_0": {"plane": ["(0 0 1)", "(0 0 1)", null, "(0 1 0)", "(0 1 0)"], "change_in_formation_energy_meV": [-234, -113, 0, -156, -317], "mean_distance_from_As_to_its_1_nearest_C_Å": [1.893, 1.897, 1.901, 1.903, 1.905], "mean_distance_from_C_to_its_2_nearest_Si_Å": [1.843, 1.85, 1.857, 1.861, 1.865]}, "charge_-1": {"plane": ["(0 0 1)", "(0 0 1)", null, "(0 1 0)", "(0 1 0)"], "change_in_formation_energy_meV": [-423, -204, 0, -239, -477], "mean_distance_from_As_to_its_1_nearest_C_Å": [1.863, 1.867, 1.87, 1.872, 1.875], "mean_distance_from_C_to_its_2_nearest_Si_Å": [1.8, 1.805, 1.809, 1.812, 1.816]}, "(+1/0)_above_the_valence_band_eV": [0.574, 0.629, 0.679, 0.635, 0.605], "(0/-1)_above_the_valence_band_eV": [0.603, 0.701, 0.792, 0.709, 0.632]}, "uniaxial_stress_along_[1 1 0]_unless_another_is_named": {"strain_%": [-1.0, 0.0, 1.0], "stress_GPa": [-1.76, 0.0, 1.7], "volume_change_per_unit_strain": 0.59, "band_gap_eV": [1.027, 1.136, 1.048], "rise_of_the_valence_top_beyond_its_mean_slope_meV": [74, 0, 40], "what_spin–orbit_coupling_would_add_to_that_rise_meV": [-13, 0, -5], "charge_+1": {"direction": ["[1 -1 0]", null, "[0 1 1]"], "change_in_formation_energy_meV": [-28, 0, -60], "the_same_at_the_conduction_band_meV": [-137, 0, -148], "mean_distance_from_As_to_its_4_nearest_Si_Å": [2.398, 2.402, 2.407], "mean_distance_from_C_to_its_3_nearest_Si_Å": [1.777, 1.781, 1.783]}, "charge_0": {"direction": ["[1 -1 0]", null, "[1 0 1]"], "change_in_formation_energy_meV": [-94, 0, -94], "mean_distance_from_As_to_its_1_nearest_C_Å": [1.898, 1.901, 1.901], "mean_distance_from_C_to_its_2_nearest_Si_Å": [1.851, 1.857, 1.858]}, "charge_-1": {"direction": ["[1 -1 0]", null, "[1 0 1]"], "change_in_formation_energy_meV": [-186, 0, -132], "mean_distance_from_As_to_its_1_nearest_C_Å": [1.867, 1.87, 1.87], "mean_distance_from_C_to_its_2_nearest_Si_Å": [1.804, 1.809, 1.81]}, "(+1/0)_above_the_valence_band_eV": [0.613, 0.679, 0.646], "(0/-1)_above_the_valence_band_eV": [0.7, 0.792, 0.754]}}, "run_times": ["HSE06 relaxation and search for lower states of the perfect supercell, in the DFT code (256 atoms): 30 s on one H200.", "HSE06 relaxation and search for lower states, in the DFT code, 3 runs (257 atoms): 41 to 62 s each on one H200.", "HSE06 relaxations and searches for lower states under strain of the perfect supercell, in the DFT code, 3 runs (256 atoms): 59 to 105 s each on one H100.", "HSE06 relaxations and searches for lower states under strain of the perfect supercell, in the DFT code, 4 runs (256 atoms): 62 to 110 s each on one H200.", "HSE06 relaxations and searches for lower states under strain, in the DFT code, 3 runs (257 atoms): 269 to 301 s each on one H200.", "DD-r²SCAN relaxation and search for lower states of the perfect supercell, in the DFT code (256 atoms): 47 s on one H200.", "DD-r²SCAN relaxation and search for lower states, in the DFT code, 3 runs (257 atoms): 56 to 63 s each on one H200.", "r²SCAN relaxation and search for lower states of the perfect supercell, in the DFT code (256 atoms): 158 s on 16 vCPUs (AMD EPYC).", "r²SCAN relaxation and search for lower states, in the DFT code, 3 runs (257 atoms): 254 to 511 s each on 16 vCPUs (AMD EPYC)."]}